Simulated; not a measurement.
{"material": "P2₁3 RuSi(100) on P-4m2 CdZnTe₂(100) [zincblende (110)]", "family": "junctions of semiconductors and insulators", "design": {"substrate": "CdZnTe2", "film": "RuSi", "fit": 1}, "method": "One abrupt interface between two stoichiometric slabs in vacuum, at 0 K, with the film strained to the substrate. Indices are on the axes of each space group's standard setting. Each crystal was relaxed beforehand in r²SCAN+rVV10 in VASP. The learned potential PET-MAD ranked its faces and endings, and with D3 chose the arrangement, and but for magnetic metals and some other magnets set the film's thinning and inner displacements and each slab's far face, which DFT holds as they are. r²SCAN+rVV10 in our DFT code (PAW, 480 eV, dipole correction) relaxed up to 6 Å on each side of the interface, and the same atoms of each slab alone, for up to three pairs of endings. The values are those of the pair with the highest work of separation less the cost of its two cuts, which is the potential's less what the bare slabs gain in DFT. Band edges are those of the unstrained bulk crystals in HSE06, plus any spin–orbit shift from r²SCAN in VASP, lined up by the atoms' potentials in each slab's middle, and followed to the interface along any field there.", "check_against_measurements": {"summary": "The valence offsets were compared with published measurements on 103 pairs, whatever face was measured, and the conduction offsets on 40, many of them derived from measured gaps. They were 0.91 and 0.93 eV off (root mean square). Half of the valence offsets were within 0.38 eV, but 19 missed by over 1 eV, and the worst by 3.9 eV. Sorted afterwards, those with a face that is said to be made neutral by a partly filled plane, or with a warning of a field, did no better than predicting no change, and those with a gap of over 6 eV were about 1.2 eV off. The work and the dipole are unchecked. About a fifth of the library was added after this comparison: most of its magnets, ordered alloys and semimetals, every crystal of over 24 atoms, and those with Pr, Nd or a noble gas.", "properties": {"valence offset": {"bar": "missed, with a mean error in a change of 0.92 eV, against a bar of 0.35 and 1.76 for predicting no change", "least_change_taken_as_resolved": "0.95 eV"}, "conduction offset": {"bar": "missed, with a mean error in a change of 0.70 eV, against a bar of 0.35 and 1.42 for predicting no change", "least_change_taken_as_resolved": "0.95 eV"}}}, "warnings": ["Under this face, CdZnTe₂'s ordered cell has planes with unlike shares of Cd and Zn, where a random alloy's are alike. So its bare levels and the values belong to this ordering and ending, and needn't be the alloy's.", "CdZnTe₂ is a small ordered cell, which stands for a crystal whose mixed atoms are usually disordered. Its gap and band edges may differ from a random one's by a few tenths of an eV.", "Nothing tests how far the two crystals would react in time, or whether this interface could be grown. Other faces, endings or oxygen contents can give very different values."], "caution": "Some of these results are doubtful; see the notes after them.", "substrate": {"formula": "CdZnTe2", "space_group": "P-4m2", "lattice_lengths_A": [4.431, 4.431, 6.381], "face": "(100)", "cells_in_the_ending": 1, "outer_planes_before_relaxing": "CdTe, ZnTe at 2.2 Å", "on_the_relaxed_bare_face": "each element's outermost atom lies at a depth of 0.0 Å for Te, 0.7 Å for Cd and 2.3 Å for Zn", "hse06_gap_eV": 1.53, "r2scan_rvv10_gap_without_spin_orbit_coupling_eV": 1.36, "spin_orbit_coupling_included": true, "bare_ionisation_energy_eV": 5.32, "bare_electron_affinity_eV": 3.79}, "film": {"formula": "RuSi", "space_group": "P2_13", "lattice_lengths_A": [4.701, 4.701, 4.701], "face": "(100)", "cells_in_the_ending": 1, "outer_planes_before_relaxing": "RuSi, RuSi at 1.1 Å, RuSi at 2.4 Å", "on_the_relaxed_bare_face": "each element's outermost atom lies at a depth of 0.0 Å for Si and 0.0 Å for Ru", "note": "The lattice lengths are the unstrained crystal's, and the bare levels the strained film's.", "hse06_gap_eV": 0.7, "r2scan_rvv10_gap_without_spin_orbit_coupling_eV": 0.3, "spin_orbit_coupling_included": true, "bare_ionisation_energy_eV": 4.9, "bare_electron_affinity_eV": 4.21}, "fit": "4 cells of RuSi(100) on 3 of CdZnTe₂(100), with [011] along [001], in 84.8 Å² and 220 atoms; the film is strained by +0.0% and −4.0% in the plane and +2.9% along its normal", "values": {"valence_offset_eV": 0.58, "conduction_offset_eV": -0.25, "work_of_separation_J_per_m2": 1.17, "shortest_distance_across_A": 2.65, "interface_dipole_eV": 0.17, "alignment": "straddling (type I), with the lower conduction edge in RuSi and the higher valence edge in RuSi"}, "standard_errors": {"work_of_separation_J_per_m2": 0.02, "valence_offset_eV": 0.02, "conduction_offset_eV": 0.02, "interface_dipole_eV": 0.03, "shortest_distance_across_A": 0.08}, "definitions": {"valence_offset_eV": "The film's valence edge less the substrate's.", "conduction_offset_eV": "The film's conduction edge less the substrate's.", "work_of_separation_J_per_m2": "The energy to part the interface into two relaxed slabs, with the film still strained.", "shortest_distance_across_A": "The shortest distance between an atom of the substrate and one of the film.", "interface_dipole_eV": "How far joining raises the film's levels against the substrate's, from where a common vacuum level puts them.", "standard_errors": "Rough allowances for tied endings, a field in a slab, charge in r²SCAN's bands or a semimetal's gap on the k-mesh. They aren't statistical, and leave out the method's own error."}, "search": ["the learned potential PET-MAD, with D3's dispersion, relaxed 32 placings of 2 pairs of endings, and has a work of separation of 1.32 J/m² for this one", "CdZnTe₂ ends, before relaxing and in one cell of its face, in CdTe, ZnTe at 2.2 Å", "RuSi ends, before relaxing and in one cell of its face, in RuSi, RuSi at 1.1 Å, RuSi at 2.4 Å", "CdZnTe₂'s indices are on its ordered cell's axes, and its (100) is the (110) face of its parent zincblende", "RuSi is chiral, and the search may have laid it in either hand"], "other_endings": ["in the same DFT with CdZnTe₂ ending in ZnTe, CdTe at 2.2 Å, which ranks 0.04 J/m² behind: valence offset +0.63 eV, conduction offset −0.20 eV, dipole +0.11 eV and work of separation 1.12 J/m², with a bare ionisation energy of 5.42 eV for CdZnTe₂ and Ru–Zn nearest across (its joined cell's furthest atom, of Zn, moved 1.38 Å; less sure, for next to no gap in the joined cell, states deep in a bare slab's gap, a rearranged joined cell and the start of a reaction or of mixing)", "another pair of endings ties with the first, in this ranking or in the potential's alone, so its values could have come first"], "bonding": "shortest distance across 2.65 Å (Si–Te, the film's atom first); contacts within 1.17 times their covalent radii and 0.7 Å of both atoms' shortest: Si–Te 3.5 per nm² at 2.65–2.89 Å, Ru–Te 7.1 per nm² at 2.68–2.90 Å, Si–Cd 3.5 per nm² at 2.69–2.90 Å, Ru–Cd 7.1 per nm² at 2.70–3.07 Å", "structure": {"cell_A": [[0.0, 6.381, 0.0], [-13.292, 0.0, 0.0], [0.0, 0.0, 60.48]], "symbols": "Zn Te Cd Te Zn Te Cd Te Zn Te Cd Te Zn Te Cd Te Zn Te Cd Te Zn Te Cd Te Zn Te Cd Te Zn Te Cd Te Zn Te Cd Te Zn Te Cd Te Zn Te Cd Te Zn Te Cd Te Zn Te Cd Te Zn Te Cd Te Zn Te Cd Te Ru Si Si Ru Ru Si Si Ru Ru Si Si Ru Ru Si Si Ru Ru Si Si Ru Ru Si Si Ru Ru Si Si Ru Ru Si Si Ru Ru Si Si Ru Ru Si Si Ru Ru Si Si Ru Ru Si Si Ru Ru Si Si Ru Ru Si Si Ru Ru Si Si Ru Ru Si Si Ru Ru Si Si Ru Ru Si Si Ru Ru Si Si Ru Ru Si Si Ru Ru Si Si Ru Ru Si Si Ru Ru Si Si Ru Ru Si Si Ru Ru Si Si Ru Ru Si Si Ru Ru Si Si Ru Ru Si Si Ru Ru Si Si Ru Ru Si Si Ru Ru Si Si Ru Ru Si Si Ru Ru Si Si Ru Ru Si Si Ru Ru Si Si Ru Ru Si Si Ru Ru Si Si Ru Ru Si Si Ru Ru Si Si Ru Ru Si Si Ru", "substrate_atoms": 60, "positions_from_the_learned_potential_A": [[-6.65, 2.78, 8.65], [-8.86, 1.64, 7.86], [-8.86, 0.09, 10.2], [-6.65, 4.72, 10.37], [-6.65, 3.19, 12.53], [-8.86, 1.73, 12.53], [-8.86, 0.0, 14.74], [-6.65, 4.65, 14.74], [-6.65, 3.19, 16.96], [-8.86, 1.73, 16.96], [-8.86, 0.0, 19.17], [-6.65, 4.65, 19.17], [-6.65, 3.19, 21.39], [-8.86, 1.73, 21.39], [-8.8, 6.34, 23.55], [-6.61, 4.63, 23.67], [-6.69, 3.08, 25.82], [-8.88, 1.64, 25.8], [-9.6, 0.62, 28.32], [-6.58, 4.26, 28.43], [-2.22, 2.78, 8.65], [-4.43, 1.64, 7.86], [-4.43, 0.09, 10.2], [-2.22, 4.72, 10.37], [-2.22, 3.19, 12.53], [-4.43, 1.73, 12.53], [-4.43, 0.0, 14.74], [-2.22, 4.65, 14.74], [-2.22, 3.19, 16.96], [-4.43, 1.73, 16.96], [-4.43, 0.0, 19.17], [-2.22, 4.65, 19.17], [-2.22, 3.19, 21.39], [-4.43, 1.73, 21.39], [-4.42, 0.02, 23.62], [-2.23, 4.65, 23.63], [-2.2, 3.3, 25.91], [-4.41, 1.78, 25.86], [-3.97, 0.89, 28.43], [-2.57, 4.71, 28.18], [-11.08, 2.78, 8.65], [-0.0, 1.64, 7.86], [-13.29, 0.09, 10.2], [-11.08, 4.72, 10.37], [-11.08, 3.19, 12.53], [0.0, 1.73, 12.53], [0.0, 0.0, 14.74], [-11.08, 4.65, 14.74], [-11.08, 3.19, 16.96], [0.0, 1.73, 16.96], [0.0, 0.0, 19.17], [-11.08, 4.65, 19.17], [-11.08, 3.19, 21.39], [0.0, 1.73, 21.39], [-0.05, 0.0, 23.57], [-11.08, 4.74, 23.48], [-11.05, 3.13, 25.5], [-0.01, 1.79, 25.74], [-12.81, 0.27, 27.98], [-10.81, 4.46, 27.71], [-3.36, 5.49, 52.62], [-4.49, 1.28, 52.58], [-1.64, 0.59, 51.84], [-6.08, 6.02, 51.68], [-3.66, 0.58, 50.35], [-6.05, 1.59, 50.3], [-5.47, 5.39, 49.44], [-4.4, 3.05, 49.3], [-3.52, 5.4, 48.03], [-4.44, 1.19, 47.83], [-1.7, 0.59, 47.07], [-6.1, 6.12, 46.89], [-3.62, 0.55, 45.62], [-6.04, 1.58, 45.42], [-5.45, 5.36, 44.65], [-4.38, 3.02, 44.47], [-3.53, 5.4, 43.21], [-4.44, 1.18, 43.0], [-1.7, 0.59, 42.23], [-6.1, 6.12, 42.05], [-3.62, 0.55, 40.79], [-6.04, 1.58, 40.58], [-5.45, 5.36, 39.81], [-4.38, 3.02, 39.63], [-3.53, 5.4, 38.37], [-4.44, 1.18, 38.16], [-1.7, 0.59, 37.39], [-6.1, 6.12, 37.22], [-3.62, 0.55, 35.95], [-6.04, 1.58, 35.75], [-5.45, 5.37, 34.98], [-4.39, 3.06, 34.83], [-3.49, 5.42, 33.54], [-4.43, 1.2, 33.41], [-1.67, 0.58, 32.52], [-6.06, 6.08, 32.54], [-3.73, 0.63, 31.15], [-6.03, 1.54, 30.89], [-5.28, 5.42, 30.42], [-4.26, 3.31, 29.96], [-10.01, 5.49, 52.62], [-11.13, 1.28, 52.58], [-8.28, 0.59, 51.84], [-12.73, 6.02, 51.68], [-10.31, 0.58, 50.35], [-12.7, 1.59, 50.3], [-12.11, 5.39, 49.44], [-11.04, 3.05, 49.3], [-10.17, 5.4, 48.03], [-11.08, 1.19, 47.83], [-8.35, 0.59, 47.07], [-12.74, 6.12, 46.89], [-10.26, 0.55, 45.62], [-12.69, 1.58, 45.42], [-12.1, 5.36, 44.65], [-11.02, 3.02, 44.47], [-10.18, 5.4, 43.21], [-11.08, 1.18, 43.0], [-8.35, 0.59, 42.23], [-12.74, 6.12, 42.05], [-10.26, 0.55, 40.79], [-12.69, 1.58, 40.58], [-12.1, 5.36, 39.81], [-11.02, 3.02, 39.63], [-10.18, 5.4, 38.37], [-11.08, 1.18, 38.16], [-8.35, 0.59, 37.39], [-12.74, 6.12, 37.22], [-10.26, 0.55, 35.95], [-12.69, 1.58, 35.75], [-12.09, 5.37, 34.97], [-11.03, 3.04, 34.81], [-10.17, 5.4, 33.52], [-11.07, 1.18, 33.35], [-8.33, 0.54, 32.48], [-12.73, 6.11, 32.46], [-10.38, 0.51, 31.1], [-12.68, 1.54, 30.78], [-12.05, 5.26, 30.3], [-10.87, 3.11, 30.01], [-6.68, 2.3, 52.62], [-7.81, 4.47, 52.58], [-4.96, 3.78, 51.84], [-9.4, 2.83, 51.68], [-6.99, 3.77, 50.35], [-9.38, 4.78, 50.3], [-8.79, 2.2, 49.44], [-7.72, 6.24, 49.3], [-6.85, 2.21, 48.03], [-7.76, 4.38, 47.83], [-5.03, 3.78, 47.07], [-9.42, 2.93, 46.89], [-6.94, 3.74, 45.62], [-9.36, 4.77, 45.42], [-8.77, 2.17, 44.65], [-7.7, 6.21, 44.47], [-6.86, 2.21, 43.21], [-7.76, 4.37, 43.0], [-5.03, 3.78, 42.23], [-9.42, 2.93, 42.05], [-6.94, 3.74, 40.79], [-9.36, 4.77, 40.58], [-8.77, 2.17, 39.81], [-7.7, 6.21, 39.63], [-6.86, 2.21, 38.37], [-7.76, 4.37, 38.16], [-5.03, 3.78, 37.39], [-9.42, 2.93, 37.22], [-6.94, 3.74, 35.95], [-9.36, 4.77, 35.75], [-8.78, 2.18, 34.97], [-7.72, 6.23, 34.82], [-6.84, 2.21, 33.54], [-7.74, 4.37, 33.37], [-5.0, 3.75, 32.54], [-9.37, 2.88, 32.46], [-6.96, 3.68, 31.1], [-9.37, 4.75, 30.93], [-8.62, 2.09, 30.29], [-7.57, 6.25, 30.12], [-0.04, 2.3, 52.62], [-1.16, 4.47, 52.58], [-11.61, 3.78, 51.84], [-2.76, 2.83, 51.68], [-0.34, 3.77, 50.35], [-2.73, 4.78, 50.3], [-2.15, 2.2, 49.44], [-1.07, 6.24, 49.3], [-0.2, 2.21, 48.03], [-1.11, 4.38, 47.83], [-11.67, 3.78, 47.07], [-2.78, 2.93, 46.89], [-0.29, 3.74, 45.62], [-2.72, 4.77, 45.42], [-2.13, 2.17, 44.65], [-1.06, 6.21, 44.47], [-0.21, 2.21, 43.21], [-1.11, 4.37, 43.0], [-11.67, 3.78, 42.23], [-2.78, 2.93, 42.05], [-0.29, 3.74, 40.79], [-2.72, 4.77, 40.58], [-2.13, 2.17, 39.81], [-1.06, 6.21, 39.63], [-0.21, 2.21, 38.37], [-1.11, 4.37, 38.16], [-11.67, 3.78, 37.39], [-2.78, 2.93, 37.22], [-0.29, 3.74, 35.95], [-2.72, 4.77, 35.75], [-2.14, 2.18, 34.98], [-1.06, 6.22, 34.81], [-0.21, 2.2, 33.57], [-1.07, 4.37, 33.38], [-11.62, 3.72, 32.5], [-2.74, 2.92, 32.47], [-0.32, 3.68, 31.18], [-2.74, 4.82, 31.09], [-1.97, 2.12, 30.29], [-1.07, 6.22, 30.11]], "relaxed_positions_A": [[-6.65, 2.78, 8.65], [-8.86, 1.64, 7.86], [-8.86, 0.09, 10.2], [-6.65, 4.72, 10.37], [-6.65, 3.19, 12.53], [-8.86, 1.73, 12.53], [-8.86, 0.0, 14.74], [-6.65, 4.65, 14.74], [-6.65, 3.19, 16.96], [-8.86, 1.73, 16.96], [-8.86, 0.0, 19.17], [-6.65, 4.65, 19.17], [-6.65, 3.19, 21.39], [-8.86, 1.73, 21.39], [-8.81, 6.35, 23.58], [-6.62, 4.64, 23.64], [-6.73, 3.09, 25.8], [-8.93, 1.69, 25.77], [-9.4, 0.41, 28.24], [-6.57, 4.24, 28.45], [-2.22, 2.78, 8.65], [-4.43, 1.64, 7.86], [-4.43, 0.09, 10.2], [-2.22, 4.72, 10.37], [-2.22, 3.19, 12.53], [-4.43, 1.73, 12.53], [-4.43, 0.0, 14.74], [-2.22, 4.65, 14.74], [-2.22, 3.19, 16.96], [-4.43, 1.73, 16.96], [-4.43, 0.0, 19.17], [-2.22, 4.65, 19.17], [-2.22, 3.19, 21.39], [-4.43, 1.73, 21.39], [-4.42, 0.03, 23.64], [-2.24, 4.65, 23.62], [-2.19, 3.3, 25.91], [-4.43, 1.8, 25.85], [-4.02, 0.89, 28.44], [-2.54, 4.74, 28.16], [-11.08, 2.78, 8.65], [-0.0, 1.64, 7.86], [-13.29, 0.09, 10.2], [-11.08, 4.72, 10.37], [-11.08, 3.19, 12.53], [0.0, 1.73, 12.53], [0.0, 0.0, 14.74], [-11.08, 4.65, 14.74], [-11.08, 3.19, 16.96], [0.0, 1.73, 16.96], [0.0, 0.0, 19.17], [-11.08, 4.65, 19.17], [-11.08, 3.19, 21.39], [0.0, 1.73, 21.39], [-0.06, 0.01, 23.6], [-11.1, 4.74, 23.47], [-11.15, 3.12, 25.49], [-0.05, 1.71, 25.83], [-12.35, 1.03, 28.37], [-11.02, 4.47, 27.73], [-3.35, 5.5, 52.66], [-4.47, 1.3, 52.61], [-1.62, 0.6, 51.87], [-6.07, 6.03, 51.72], [-3.65, 0.59, 50.39], [-6.04, 1.6, 50.34], [-5.46, 5.4, 49.48], [-4.38, 3.07, 49.34], [-3.51, 5.41, 48.07], [-4.42, 1.2, 47.87], [-1.69, 0.6, 47.11], [-6.09, 6.13, 46.93], [-3.6, 0.56, 45.66], [-6.03, 1.59, 45.46], [-5.44, 5.38, 44.68], [-4.37, 3.04, 44.51], [-3.52, 5.42, 43.24], [-4.42, 1.2, 43.04], [-1.69, 0.6, 42.27], [-6.09, 6.13, 42.09], [-3.6, 0.56, 40.83], [-6.03, 1.59, 40.62], [-5.44, 5.38, 39.85], [-4.37, 3.04, 39.67], [-3.52, 5.42, 38.41], [-4.42, 1.2, 38.2], [-1.69, 0.6, 37.43], [-6.09, 6.13, 37.25], [-3.6, 0.56, 35.99], [-6.03, 1.59, 35.79], [-5.45, 5.38, 34.99], [-4.38, 3.05, 34.86], [-3.49, 5.42, 33.59], [-4.39, 1.2, 33.42], [-1.66, 0.59, 32.53], [-6.05, 6.11, 32.57], [-3.71, 0.61, 31.19], [-6.04, 1.53, 30.91], [-5.27, 5.38, 30.45], [-4.29, 3.29, 29.95], [-9.99, 5.5, 52.66], [-11.12, 1.3, 52.61], [-8.27, 0.6, 51.87], [-12.71, 6.03, 51.72], [-10.3, 0.59, 50.39], [-12.69, 1.6, 50.34], [-12.1, 5.4, 49.48], [-11.03, 3.07, 49.34], [-10.16, 5.41, 48.07], [-11.07, 1.2, 47.87], [-8.34, 0.6, 47.11], [-12.73, 6.13, 46.93], [-10.25, 0.56, 45.66], [-12.67, 1.59, 45.46], [-12.08, 5.38, 44.68], [-11.01, 3.04, 44.51], [-10.17, 5.42, 43.24], [-11.07, 1.2, 43.04], [-8.34, 0.6, 42.27], [-12.73, 6.13, 42.09], [-10.25, 0.56, 40.83], [-12.67, 1.59, 40.62], [-12.08, 5.38, 39.85], [-11.01, 3.04, 39.67], [-10.17, 5.42, 38.41], [-11.07, 1.2, 38.2], [-8.34, 0.6, 37.43], [-12.73, 6.13, 37.25], [-10.25, 0.56, 35.99], [-12.67, 1.59, 35.79], [-12.09, 5.38, 34.99], [-11.02, 3.03, 34.84], [-10.16, 5.39, 33.58], [-11.01, 1.19, 33.38], [-8.33, 0.56, 32.51], [-12.69, 6.11, 32.51], [-10.35, 0.49, 31.16], [-12.69, 1.58, 30.98], [-12.06, 5.25, 30.28], [-10.93, 3.04, 30.0], [-6.67, 2.31, 52.66], [-7.8, 4.49, 52.61], [-4.95, 3.79, 51.87], [-9.39, 2.84, 51.72], [-6.97, 3.78, 50.39], [-9.36, 4.79, 50.34], [-8.78, 2.21, 49.48], [-7.71, 6.26, 49.34], [-6.83, 2.22, 48.07], [-7.75, 4.39, 47.87], [-5.01, 3.79, 47.11], [-9.41, 2.94, 46.93], [-6.93, 3.75, 45.66], [-9.35, 4.78, 45.46], [-8.76, 2.18, 44.68], [-7.69, 6.23, 44.51], [-6.84, 2.23, 43.24], [-7.75, 4.39, 43.04], [-5.01, 3.79, 42.27], [-9.41, 2.94, 42.09], [-6.93, 3.75, 40.83], [-9.35, 4.78, 40.62], [-8.76, 2.18, 39.85], [-7.69, 6.23, 39.67], [-6.84, 2.23, 38.41], [-7.75, 4.39, 38.2], [-5.01, 3.79, 37.43], [-9.41, 2.94, 37.25], [-6.93, 3.75, 35.99], [-9.35, 4.78, 35.79], [-8.78, 2.19, 34.99], [-7.71, 6.23, 34.86], [-6.84, 2.21, 33.59], [-7.72, 4.39, 33.38], [-5.01, 3.77, 32.59], [-9.36, 2.91, 32.48], [-6.96, 3.66, 31.13], [-9.42, 4.72, 30.89], [-8.66, 2.05, 30.28], [-7.57, 6.2, 30.14], [-0.02, 2.31, 52.66], [-1.15, 4.49, 52.61], [-11.59, 3.79, 51.87], [-2.74, 2.84, 51.72], [-0.33, 3.78, 50.39], [-2.72, 4.79, 50.34], [-2.13, 2.21, 49.48], [-1.06, 6.26, 49.34], [-0.19, 2.22, 48.07], [-1.1, 4.39, 47.87], [-11.66, 3.79, 47.11], [-2.76, 2.94, 46.93], [-0.28, 3.75, 45.66], [-2.7, 4.78, 45.46], [-2.11, 2.18, 44.68], [-1.04, 6.23, 44.51], [-0.2, 2.23, 43.24], [-1.1, 4.39, 43.04], [-11.66, 3.79, 42.27], [-2.76, 2.94, 42.09], [-0.28, 3.75, 40.83], [-2.7, 4.78, 40.62], [-2.11, 2.18, 39.85], [-1.04, 6.23, 39.67], [-0.2, 2.23, 38.41], [-1.1, 4.39, 38.2], [-11.66, 3.79, 37.43], [-2.76, 2.94, 37.25], [-0.28, 3.75, 35.99], [-2.7, 4.78, 35.79], [-2.13, 2.18, 34.99], [-1.05, 6.22, 34.86], [-0.19, 2.19, 33.61], [-1.05, 4.37, 33.43], [-11.62, 3.75, 32.52], [-2.74, 2.95, 32.5], [-0.35, 3.71, 31.24], [-2.73, 4.81, 31.05], [-2.0, 2.14, 30.3], [-1.04, 6.23, 30.14]], "largest_force_eV_per_A": 0.064}, "notes_on_the_results": {"warnings": ["Alone, the slab of RuSi has states deep in its gap, as a face that isn't fully reconstructed does. Its bare levels, the dipole and the work may therefore be far from a real surface's, and so may the line-up where the crystals hardly bond.", "The joined cell has next to no gap in r²SCAN, so the offsets depend on how the states there are filled.", "The joined cell has rearranged, moving an atom of Cd in CdZnTe₂ by 1.4 Å, and another search could end elsewhere.", "The crystals have begun to react or mix, and the values include that. These atoms have lost at least half of their shortest bonds to their own crystal, and are bonded to the other: 1 Te of CdZnTe₂ (from Cd to Si)."]}, "run_times": ["structure search with the learned potential PET-MAD and D3 (220 atoms): 457 s on 16 vCPUs (AMD EPYC).", "r²SCAN+rVV10 potentials and edges of a bulk crystal in our DFT code, 2 runs (4 to 8 atoms): 5 to 6 s each on 16 vCPUs (AMD EPYC).", "HSE06 band edges of a bulk crystal in our DFT code, 2 runs (4 to 8 atoms): 8 to 9 s each on 16 vCPUs (AMD EPYC).", "r²SCAN+rVV10 relaxation of a slab in our DFT code, 5 runs (60 to 220 atoms): 49 to 3,651 s each on 16 vCPUs (AMD EPYC).", "r²SCAN+rVV10 single point of a slab in our DFT code, 5 runs (60 to 220 atoms): 69 to 1,506 s each on 16 vCPUs (AMD EPYC, Intel Xeon)."]}